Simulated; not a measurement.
{"formula": "TiPdCu", "space_group": "Pnma", "property": "orbital make-up of the electronic states", "method": {"name": "r²SCAN, with Löwdin's projections of the states", "program": "our DFT code", "known_error": "In our tests on 61 crystals, our DFT code and VASP agreed within 0.05 eV on a centre and 1 point on a share nine times in ten, but another choice of orbitals often changes a share by 10 to 60% of itself, and typically moves a centre by 0.1 eV, or by 0.3 for an early metal's d and 0.7 for a metal's p."}, "notes": ["Our DFT code projects the states on free atoms' orbitals, made orthogonal by Löwdin's method, and our own script averages over energy, so counts and shares are approximate.", "A shell's centre is the mean energy of the middle 80% of its filled states, over all its element's atoms, and its marks are the means around their 10% and 90% points. Its count includes its share of the bonds, so a formally empty shell has one too.", "Energies are from the Fermi level, and states are counted down to −12 eV, or −17 for Ti 3d. A shell may have gaps between its marks, so its centre is a mean and needn't be a level. Weight in a distant band can pull a mark far out, and the centre too.", "Densities of states are of both spins, and are converged to about 5%, except beside narrow peaks and in dips. Those at the Fermi level are averaged over about 0.1 eV, so beside a steep edge they take in its tail.", "The rest of the states lies in shells that aren't named, such as most elements' outer s, or in no orbital, as between the atoms. Most metals' empty p shells aren't projected on, so their neighbours' counts and shares take in part of that weight."], "caution": "The crystal's structure or ground state is in some doubt; see the notes after the results.", "values": {"filled_shells": {"Ti 3d": {"electrons_per_atom": 2.8, "centre_eV": -2.24, "lower_mark_eV": -4.9, "upper_mark_eV": -0.4}, "Pd 4d": {"electrons_per_atom": 9.2, "centre_eV": -3.8, "lower_mark_eV": -5.1, "upper_mark_eV": -2.1}, "Cu 3d": {"electrons_per_atom": 9.7, "centre_eV": -3.27, "lower_mark_eV": -4.5, "upper_mark_eV": -2.2}}, "states_at_the_fermi_level_per_eV_per_atom": 0.44, "mean_states_per_eV_per_atom_in_ranges_from_the_fermi_level": {"−1.5 to 0 eV": 0.56, "−0.3 to 0 eV": 0.42, "0 to 0.3 eV": 0.39, "0 to 1.5 eV": 0.99}, "shares_at_the_fermi_level_percent": {"Ti 3d": 62, "Pd 4d": 7, "Cu 3d": 5, "the rest": 26}, "states_at_the_fermi_level_per_eV_per_atom_of_its_element": {"Ti 3d": 0.82, "Pd 4d": 0.087, "Cu 3d": 0.071}}, "structure": {"cell": {"a": 6.447, "b": 3.249, "c": 8.135}, "sites": [["Ti", "4c", 0.1235, 0.25, 0.2419], ["Pd", "4c", 0.1455, 0.25, 0.9113], ["Cu", "4c", 0.1073, 0.25, 0.5813]], "relaxed_in": "r²SCAN", "starting_structure": "a guess, made by putting other elements into another crystal's structure, and relaxing or resizing it with learned potentials"}, "ground_state": {"method": "r²SCAN", "program": "our DFT code", "energy_above_hull_meV_per_atom": 0, "magnetic_order": "none"}, "notes_on_the_results": {"notes": ["Within 1.5 eV of the Fermi level the density of states, per eV and atom and averaged over about 0.1 eV, is highest (1.83) at +1.25 eV. Within 1.5 eV of the Fermi level it is lowest (0.25) at +0.35 eV.", "The remaining notes are on the crystal's structure and ground state.", "Learned potentials relaxed some other structures of this formula and put them higher, and DFT didn't calculate them, so one may still be lower."]}, "run_times": {"this_property": ["Our DFT code, r²SCAN single point with density of states (12 atoms, 330 k-points, 1,600-point k-mesh for the density of states): 32 s on 16 vCPUs (AMD EPYC)."]}}